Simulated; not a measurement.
{"property": "how strain changes a point defect's energies", "host": "hexagonal La2O3", "formula": "La2O3", "defect": "N on a site of O paired with N on a site of O", "symbol": "N_O–N_O", "method": "Plane-wave PAW DFT, in a supercell of 120 sites with one k-point away from Γ, Gaussian smearing of 0.01 eV and no symmetry, at 0 K and without vibrations, dispersion or spin–orbit coupling. Each charge starts from its own lowest site, structure and spin, which a search of many sites, rebonded shapes and random moves had found in r²SCAN and HSE06, without strain and with an older build. HSE06 relaxed the atoms to 0.005 eV/Å without strain, and to 0.01 at each strain of the series. DD-r²SCAN and r²SCAN each moved the atoms again, without strain. Each method has its own lattice and elastic constants, and its cutoff's middle is 510 eV in HSE06, 570 eV in DD-r²SCAN and 570 eV in r²SCAN. DD-r²SCAN is a dielectric-dependent global hybrid on r²SCAN, whose 22.5% of exact exchange is the inverse of r²SCAN's optical permittivity. Each relaxed cell was searched for lower electronic states, with an open shell's net spin held. A strained one starts from the unstrained structure and magnetic order, so another form may come lower under strain. Dipoles come from the stress less the perfect supercell's, averaged over the defect's own symmetry. Charged formation energies have Kumagai and Oba's correction, with r²SCAN's static permittivity and its slope in the strain. Their dipoles take the band edge's own slope, in place of the program's estimated offset.", "known_error": "Against measurements, and as a share of their mean size, HSE06 missed the volumes of 12 dopants in Si, Ge, GaAs and diamond by 20% on average, the pressure shifts of 16 levels in Si, Ge, GaAs and InP by 19%, and the traceless dipoles of 6 defects in Si and diamond by 26%, with every clear sign right. Most of those levels' shifts are largely the band's own. No other host was checked, and so no oxide or nitride.", "definitions": "Strain and stress are positive in tension. The conventional cell's a lies along x and its b in the plane of x and y, and tensors are listed as xx, yy, zz, yz, xz and xy. The elastic dipole is minus the formation energy's slope in the strain, with the atoms' chemical potentials fixed. The relaxation volume is that energy's slope in the pressure, where 1 Å³ is 6.24 meV/GPa. It's the crystal's change of volume at a fixed number of sites. An atom's listed neighbours are only its nearest, and may leave out bonds that are over about a tenth longer. A charged defect's values depend on where its electrons go, and have the Fermi level tied to the valence band's top unless they name the conduction band. Where a strain splits either edge, dipoles and slopes take its mean, while the series takes the highest valence state and the lowest conduction one. In this host two valleys of the valence band's top are nearly level, so its slope is a blend of theirs. Under biaxial strain the crystal is a film on the named plane with a free face, and under uniaxial stress a bar along the named direction with free sides, both by linear elasticity. Slopes are for the printed orientation under each equivalent plane or direction. The series takes at each sign the one that lowers the energy most, as if the defect could turn. Each charge is oriented and turned by itself, so the difference of two charges' printed slopes needn't be a level's. The values hold only for the printed form and its copies under the host's symmetry. Any form on an unlike site or along an unlike bond wasn't strained, though it can lie close in energy and have slopes of the other sign.", "notes": ["At the charge -2: In the search this pair lay above its separated parts at every Fermi level, so it isn't bound, and would last only while they can't move.", "By the search it can also take the charge +4 and +8, at which it wasn't strained.", "All the methods share a supercell and k-point that needn't have the host's symmetry. Where an unpaired electron has nearly equal orbitals to choose from, that can pick one or turn the dipole."], "host_crystal": {"space_group": "P-3m1", "a_b_c_Å": {"HSE06": [3.919, 3.919, 6.139], "DD-r²SCAN": [3.923, 3.923, 6.111], "r²SCAN": [3.935, 3.935, 6.127]}, "volume_per_atom_Å3": {"HSE06": 16.33, "DD-r²SCAN": 16.29, "r²SCAN": 16.43}, "bulk_modulus_GPa": {"HSE06": 117, "DD-r²SCAN": 121, "r²SCAN": 116}, "elastic_constants_in_HSE06_GPa": {"C11": 215, "C12": 127, "C13": 83, "C14": 35, "C24": -35, "C33": 138, "C44": 63, "C56": 35, "C66": 44}, "band_gap_eV": {"HSE06": 5.28, "DD-r²SCAN": 6.05, "r²SCAN": 4.23}, "gap_under_pressure_meV_per_GPa": {"HSE06": 5.2, "DD-r²SCAN": 3.0, "r²SCAN": 1.8}, "dipole_to_add_per_unit_charge_for_the_conduction_band_in_HSE06_eV": [3.6, 3.6, -1.3, 0.0, 0.0, 0.0]}, "states": [{"charge": 3, "net_spin_μB": 1, "structure_in_HSE06": {"point_group_within_0.04_Å": "-1", "in_words": "One N has 1 N at 1.17 Å, 2 La at 2.58 to 2.60 Å and 2 La at 2.97 to 2.98 Å, and lies 0.86 Å from a site of O, which in the perfect crystal has 4 neighbours at a mean 2.38 Å. A second has the same distances. The host's other largest moves are La by 0.61 Å, La by 0.61 Å, O by 0.33 Å and O by 0.33 Å. The largest moments, in μB, are 0.36 on N and 0.36 on N.", "nearest_atoms_Å": ["N 0.42 0.26 0.32", "N -0.42 -0.26 -0.31", "La 1.22 0.71 -2.09", "La -1.22 -0.71 2.10", "La 0.99 2.90 1.56", "La -0.99 -2.90 -1.55", "La 3.00 -0.57 1.56", "La -3.00 0.57 -1.55", "O 2.70 1.59 2.86", "O -2.70 -1.59 -2.85"]}, "Bader_charges_and_volumes_in_HSE06": "N -0.40 e and 12.8 Å³; N -0.40 e and 12.8 Å³; the perfect host's La +2.13 e and 18.6 Å³; the perfect host's O -1.42 e and 14.8 Å³", "elastic_dipole_eV": {"HSE06": [9.3, 7.6, 13.0, -2.6, -3.9, 1.0], "DD-r²SCAN": [8.3, 6.3, 13.1, -2.9, -4.6, 1.3], "r²SCAN": [6.5, 4.7, 14.3, -2.7, -4.3, 1.1]}, "relaxation_volume_Å3": {"HSE06": 15.4, "DD-r²SCAN": 14.6, "r²SCAN": 15.4}, "relaxation_volume_with_the_Fermi_level_at_the_conduction_band_Å3": {"HSE06": 17.9, "DD-r²SCAN": 16.1, "r²SCAN": 16.3}, "slopes_of_the_formation_energy": {"meV_per_%_of_biaxial_strain": {"(0 0 1)": {"HSE06": -11, "DD-r²SCAN": 20, "r²SCAN": 71}}, "meV_per_%_of_strain_under_uniaxial_stress": {"[1 0 0]": {"HSE06": -40, "DD-r²SCAN": -35, "r²SCAN": -23}, "[1 1 0]": {"HSE06": -28, "DD-r²SCAN": -26, "r²SCAN": -14}, "[0 1 0]": {"HSE06": 63, "DD-r²SCAN": 73, "r²SCAN": 77}}}}, {"charge": 2, "net_spin_μB": 2, "structure_in_HSE06": {"point_group_within_0.04_Å": "1", "in_words": "One N lies between the sites, with 1 N at 1.25 Å and 3 La at 2.45 to 2.60 Å. One N has 1 N at 1.25 Å, 3 La at 2.69 to 2.70 Å and 1 La at 2.92 Å, and lies 0.21 Å from a site of O, which in the perfect crystal has 6 neighbours at a mean 2.73 Å. A site of O, which in the perfect crystal has 4 neighbours at a mean 2.38 Å, is empty, with 4 La at 2.50 to 2.69 Å from its middle. The host's other largest moves are La by 0.32 Å, La by 0.31 Å and O by 0.30 Å. The largest moments, in μB, are 0.72 on N and 0.70 on N.", "nearest_atoms_Å": ["N 0.09 0.06 0.31", "N 1.02 0.57 0.98", "La 1.03 -2.02 -0.60", "La -1.24 1.91 -0.60", "La -3.17 -1.81 -0.51", "La -1.16 -0.69 2.46", "O -2.88 -1.65 -2.87", "La 2.88 -0.64 2.49", "La -1.10 -0.62 -3.99", "La 0.88 2.81 2.48", "La 2.85 1.64 -0.69"]}, "Bader_charges_and_volumes_in_HSE06": "N -0.73 e and 13.1 Å³; N -0.71 e and 12.5 Å³", "elastic_dipole_eV": {"HSE06": [12.1, 12.8, 12.0, 0.0, 0.1, -0.8], "DD-r²SCAN": [11.6, 12.7, 12.3, -0.1, -0.2, -1.1], "r²SCAN": [10.3, 11.3, 12.9, -0.1, -0.1, -1.0]}, "relaxation_volume_Å3": {"HSE06": 16.7, "DD-r²SCAN": 16.3, "r²SCAN": 16.8}, "relaxation_volume_with_the_Fermi_level_at_the_conduction_band_Å3": {"HSE06": 18.3, "DD-r²SCAN": 17.2, "r²SCAN": 17.4}, "slopes_of_the_formation_energy": {"meV_per_%_of_biaxial_strain": {"(0 0 1)": {"HSE06": -104, "DD-r²SCAN": -87, "r²SCAN": -51}}, "meV_per_%_of_strain_under_uniaxial_stress": {"[1 0 0]": {"HSE06": -11, "DD-r²SCAN": -9, "r²SCAN": -2}, "[1 1 0]": {"HSE06": -8, "DD-r²SCAN": -7, "r²SCAN": 0}, "[0 1 0]": {"HSE06": -33, "DD-r²SCAN": -34, "r²SCAN": -27}}}}, {"charge": -2, "net_spin_μB": 0, "structure_in_HSE06": {"point_group_within_0.1_Å": "2/m", "in_words": "One N has 4 La at 2.30 to 2.40 Å, and lies on a site of O, which in the perfect crystal has 4 neighbours at a mean 2.38 Å. A second has the same distances.", "nearest_atoms_Å": ["N 1.01 -0.58 -0.96", "N -1.01 0.58 0.95", "La -0.97 2.81 1.53", "La -2.92 -0.56 1.53", "La 2.92 0.56 -1.54", "La 0.97 -2.81 -1.54", "La -0.97 0.56 -1.45", "La 0.97 -0.56 1.44"]}, "Bader_charges_and_volumes_in_HSE06": "N -1.75 e and 16.4 Å³; N -1.75 e and 16.4 Å³", "elastic_dipole_eV": {"HSE06": [10.1, 10.3, 3.4, 0.1, -0.1, 0.2], "DD-r²SCAN": [10.1, 10.2, 2.9, 0.1, -0.1, 0.1], "r²SCAN": [10.5, 10.6, 1.7, 0.0, -0.1, 0.1]}, "relaxation_volume_Å3": {"HSE06": 8.2, "DD-r²SCAN": 7.4, "r²SCAN": 6.8}, "relaxation_volume_with_the_Fermi_level_at_the_conduction_band_Å3": {"HSE06": 6.5, "DD-r²SCAN": 6.4, "r²SCAN": 6.2}, "slopes_of_the_formation_energy": {"meV_per_%_of_biaxial_strain": {"(0 0 1)": {"HSE06": -163, "DD-r²SCAN": -166, "r²SCAN": -190}}, "meV_per_%_of_strain_under_uniaxial_stress": {"[1 0 0], [0 1 0]": {"HSE06": -25, "DD-r²SCAN": -30, "r²SCAN": -35}, "[1 1 0]": {"HSE06": -32, "DD-r²SCAN": -36, "r²SCAN": -39}}}}], "levels": [{"transition": "(+3/+2)", "above_the_valence_band_eV": {"HSE06": 2.38, "DD-r²SCAN": 2.79, "r²SCAN": 1.7}, "growth_of_its_distance_from_the_valence_band_meV_per_GPa": {"HSE06": 8, "DD-r²SCAN": 10, "r²SCAN": 9}, "growth_of_its_distance_from_the_conduction_band_meV_per_GPa": {"HSE06": -3, "DD-r²SCAN": -7, "r²SCAN": -7}}, {"transition": "(+2/-2)", "above_the_valence_band_eV": {"HSE06": 3.0, "DD-r²SCAN": 3.45, "r²SCAN": 2.23}, "growth_of_its_distance_from_the_valence_band_meV_per_GPa": {"HSE06": -13, "DD-r²SCAN": -14, "r²SCAN": -16}, "growth_of_its_distance_from_the_conduction_band_meV_per_GPa": {"HSE06": 18, "DD-r²SCAN": 17, "r²SCAN": 17}}], "agreement_of_the_methods": "Each of the defect's volumes and slopes has 3 methods. Of the 21 that aren't close to zero, they differ on the sign of 2 (the biaxial slope for the charge +3 on (0 0 1) and the uniaxial slope for the charge +2 on [1 1 0]), and their range is a median 19% of the largest size. They agree on the order of the charges' volumes.", "series_in_HSE06": {"hydrostatic_pressure": {"volume_change_%": [-1.5, 0.0, 1.5], "pressure_GPa": [1.81, 0.0, -1.7], "band_gap_eV": [5.284, 5.28, 5.272], "charge_+3": {"change_in_formation_energy_meV": [171, 0, -179], "the_same_at_the_conduction_band_meV": [184, 0, -202], "mean_distance_from_N_to_its_1_nearest_N_Å": [1.167, 1.167, 1.167]}, "charge_+2": {"change_in_formation_energy_meV": [183, 0, -185], "the_same_at_the_conduction_band_meV": [192, 0, -200], "mean_distance_from_N_to_its_1_nearest_N_Å": [1.252, 1.252, 1.253]}, "charge_-2": {"change_in_formation_energy_meV": [83, 0, -92], "mean_distance_from_N_to_its_4_nearest_La_Å": [2.329, 2.336, 2.344]}, "(+3/+2)_above_the_valence_band_eV": [2.395, 2.383, 2.377], "(+2/-2)_above_the_valence_band_eV": [2.979, 3.004, 3.027]}, "biaxial_strain_on_(0 0 1)": {"strain_%": [-2.0, -1.0, 0.0, 1.0, 2.0], "stress_GPa": [-5.24, -2.52, 0.0, 2.3, 4.39], "volume_change_per_unit_strain": 0.79, "band_gap_eV": [5.377, 5.353, 5.28, 5.163, 5.05], "rise_of_the_valence_top_beyond_its_mean_slope_meV": [62, 15, 0, 29, 56], "charge_+3": {"change_in_formation_energy_meV": [157, 47, 0, 53, 68], "the_same_at_the_conduction_band_meV": [449, 267, 0, -297, -621], "mean_distance_from_N_to_its_1_nearest_N_Å": [1.166, 1.167, 1.167, 1.167, 1.167]}, "charge_+2": {"change_in_formation_energy_meV": [296, 126, 0, -57, -140], "the_same_at_the_conduction_band_meV": [490, 273, 0, -290, -600], "mean_distance_from_N_to_its_1_nearest_N_Å": [1.253, 1.252, 1.252, 1.253, 1.252]}, "charge_-2": {"change_in_formation_energy_meV": [200, 134, 0, -225, -450], "mean_distance_from_N_to_its_4_nearest_La_Å": [2.318, 2.327, 2.336, 2.346, 2.357]}, "(+3/+2)_above_the_valence_band_eV": [2.521, 2.462, 2.383, 2.272, 2.174], "(+2/-2)_above_the_valence_band_eV": [2.98, 3.006, 3.004, 2.962, 2.927]}, "uniaxial_stress_along_[1 0 0]_unless_another_is_named": {"strain_%": [-1.0, 0.0, 1.0], "stress_GPa": [-0.83, 0.0, 0.81], "volume_change_per_unit_strain": 0.13, "band_gap_eV": [5.257, 5.28, 5.249], "rise_of_the_valence_top_beyond_its_mean_slope_meV": [35, 0, 14], "charge_+3": {"direction": ["[0 1 0]", null, "[1 0 0]"], "change_in_formation_energy_meV": [44, 0, -3], "the_same_at_the_conduction_band_meV": [-24, 0, -94], "mean_distance_from_N_to_its_1_nearest_N_Å": [1.167, 1.167, 1.167]}, "charge_+2": {"direction": ["[1 1 0]", null, "[0 1 0]"], "change_in_formation_energy_meV": [72, 0, -3], "the_same_at_the_conduction_band_meV": [27, 0, -65], "mean_distance_from_N_to_its_1_nearest_N_Å": [1.251, 1.252, 1.253]}, "charge_-2": {"direction": ["[1 0 0]", null, "[1 1 0]"], "change_in_formation_energy_meV": [-47, 0, -63], "mean_distance_from_N_to_its_4_nearest_La_Å": [2.335, 2.336, 2.339]}, "(+3/+2)_above_the_valence_band_eV": [2.41, 2.383, 2.382], "(+2/-2)_above_the_valence_band_eV": [2.974, 3.004, 2.989]}}, "run_times": ["HSE06 relaxation and search for lower states of the perfect supercell, in the DFT code (120 atoms): 48 s on one H200.", "HSE06 relaxation and search for lower states, in the DFT code, 3 runs (120 atoms): 33 to 39 s each on one H100.", "HSE06 relaxations and searches for lower states under strain of the perfect supercell, in the DFT code, 5 runs (120 atoms): 47 to 87 s each on one H200.", "HSE06 relaxations and searches for lower states under strain, in the DFT code, 3 runs (120 atoms): 178 to 194 s each on one H100.", "DD-r²SCAN relaxation and search for lower states of the perfect supercell, in the DFT code (120 atoms): 39 s on one H200.", "DD-r²SCAN relaxation and search for lower states, in the DFT code, 3 runs (120 atoms): 42 to 49 s each on one H100.", "r²SCAN relaxation and search for lower states of the perfect supercell, in the DFT code (120 atoms): 177 s on 8 vCPUs (AMD EPYC).", "r²SCAN relaxation and search for lower states, in the DFT code, 3 runs (120 atoms): 198 to 629 s each on 8 vCPUs (Intel Xeon)."]}